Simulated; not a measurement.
{"material": "Pm-3m BaNbO₃(100) on R-3m Ba₂NF(10-14)", "family": "metals on semiconductors and insulators", "design": {"substrate": "Ba2NF", "film": "BaNbO3", "fit": 1}, "method": "One abrupt interface between two stoichiometric slabs in vacuum, at 0 K, with the film strained to the substrate. Indices are on the axes of each space group's standard setting. Each crystal was relaxed beforehand in r²SCAN+rVV10 in VASP. The learned potential PET-MAD ranked its faces and endings, and with D3 chose the arrangement, and but for magnetic metals and some other magnets set the film's thinning and inner displacements and each slab's far face, which DFT holds as they are. r²SCAN+rVV10 in our DFT code (PAW, 480 eV, dipole correction) relaxed up to 6 Å on each side of the interface, and the same atoms of each slab alone, for up to three pairs of endings. The values are those of the pair with the highest work of separation less the cost of its two cuts, which is the potential's less what the bare slabs gain in DFT. Band edges are those of the unstrained bulk crystals in HSE06, plus any spin–orbit shift from r²SCAN in VASP, lined up by the atoms' potentials in each slab's middle, and followed to the interface along any field there.", "check_against_measurements": {"summary": "The barriers were compared with published measurements on 249 pairs, whatever face was measured and with a pair's two barriers related by its measured gap, and were 0.45 eV off for electrons and 0.53 for holes (root mean square), with the largest misses on wide gaps. Their differences between two substrates under one metal beat predicting none, though for electrons only narrowly without the gaps of over 5 eV, but those between two metals on one substrate didn't: they were 0.44 eV off against 0.38, though 70% of those measured at 0.2 eV or more had the right sign. The works were compared with those of 62 pairs, mostly from liquid drops on ceramics or glass and then raised by 28% (the median by which the solid metals' calculated surface energies exceed their liquids' measured surface tensions), and were 0.76 J/m² too high on average, most of all on nitrides, SiC and diamond, and their differences were worse than predicting none (1.04 against 0.54 J/m²). The dipole is unchecked. Where two metals' barriers were calculated to differ by 0.65 eV or more, the measured difference was typically a third of that, so a ranking of metals is the calculation's, and may not hold in real contacts. The 25 electron barriers that were calculated at 0.6 eV or less, with 1.5 eV or more for holes, were 0.5 eV too low on average. About a fifth of the library was added after this comparison: most of its magnets, ordered alloys and semimetals, every crystal of over 24 atoms, and those with Pr, Nd or a noble gas. Eleven electron barriers with those metals, seven of them Cr's, were then 0.77 eV off, or 0.43 without Cr on BN, which was 2.2 eV too low. Three more were stopped unfinished.", "properties": {"electron barrier": {"bar": "missed, with an error in a change of substrate of 0.63 eV, against a bar of 0.40 and 1.31 for predicting no change", "least_change_taken_as_resolved": "0.65 eV"}, "hole barrier": {"bar": "missed, with an error in a change of substrate of 0.80 eV, against a bar of 0.40 and 1.71 for predicting no change", "least_change_taken_as_resolved": "0.8 eV"}}, "failed": {"a barrier's change between two metals on one substrate": "an error of 0.44 eV, against a bar of 0.40 and 0.38 for predicting no change", "work of separation": "an error in a change of 1.04 J/m², against a bar of 0.45 and 0.54 for predicting no change"}}, "known_limit": "Against measurements of liquid metals on crystals with a gap, this method's works of separation did worse than predicting no change. They are those of ideal, clean faces, and can be many times the measured ones, above all on diamond, SiC and nitrides. Our DFT code often warns that a k-mesh, which is shifted off Γ, lacks the crystal's symmetry. For 107 bulk crystals with that warning, the HSE06 gaps were within 0.1 eV of VASP's. Its effect on the slabs is untested.", "warnings": ["BaNbO₃ is taken to have no magnetic order, and so has no spin here, whether or not r²SCAN would give it a moment.", "Nothing tests how far the two crystals would react in time, or whether this interface could be grown. Other faces, endings or oxygen contents can give very different values."], "caution": "Some of these results are doubtful; see the notes after them.", "substrate": {"formula": "Ba2NF", "space_group": "R-3m", "lattice_lengths_A": [3.977, 3.977, 19.709], "face": "(10-14)", "cells_in_the_ending": 1, "outer_planes_before_relaxing": "Ba₂NF, Ba₂NF at 2.9 Å", "on_the_relaxed_bare_face": "each element's outermost atom lies at a depth of 0.0 Å for Ba, 0.2 Å for F and 0.4 Å for N", "hse06_gap_eV": 1.84, "r2scan_rvv10_gap_without_spin_orbit_coupling_eV": 1.1, "spin_orbit_coupling_included": true, "bare_ionisation_energy_eV": 2.84, "bare_electron_affinity_eV": 1.0}, "film": {"formula": "BaNbO3", "space_group": "Pm-3m", "lattice_lengths_A": [4.087, 4.087, 4.087], "face": "(100)", "cells_in_the_ending": 1, "outer_planes_before_relaxing": "NbO₂, BaO at 2.0 Å", "on_the_relaxed_bare_face": "each element's outermost atom lies at a depth of 0.0 Å for O, 0.1 Å for Nb and 2.0 Å for Ba", "note": "The lattice lengths are the unstrained crystal's, and the bare levels the strained film's.", "bare_work_function_eV": 2.41}, "fit": "2 cells of BaNbO₃(100) on 1 of Ba₂NF(10-14), with [010] along [1-210], in 31.9 Å² and 62 atoms; the film is strained by −1.9% and −2.7% in the plane and +1.6% along its normal", "values": {"electron_barrier_eV": 0.0, "hole_barrier_eV": 1.84, "work_of_separation_J_per_m2": 2.9, "shortest_distance_across_A": 1.91, "interface_dipole_eV": 1.41}, "standard_errors": {"electron_barrier_eV": 0.2, "hole_barrier_eV": 0.2, "interface_dipole_eV": 0.2}, "definitions": {"electron_barrier_eV": "The substrate's conduction edge less the Fermi level.", "hole_barrier_eV": "The Fermi level less the substrate's valence edge.", "work_of_separation_J_per_m2": "The energy to part the interface into two relaxed slabs, with the film still strained.", "shortest_distance_across_A": "The shortest distance between an atom of the substrate and one of the film.", "interface_dipole_eV": "How far joining raises the film's levels against the substrate's, from where a common vacuum level puts them.", "standard_errors": "Rough allowances for tied endings, a field in a slab, charge in r²SCAN's bands or a semimetal's gap on the k-mesh. They aren't statistical, and leave out the method's own error."}, "search": ["the learned potential PET-MAD, with D3's dispersion, relaxed 32 placings of 2 pairs of endings, and has a work of separation of 3.01 J/m² for this one", "Ba₂NF ends, before relaxing and in one cell of its face, in Ba₂NF, Ba₂NF at 2.9 Å", "BaNbO₃ ends, before relaxing and in one cell of its face, in NbO₂, BaO at 2.0 Å"], "other_endings": [], "bonding": "shortest distance across 1.91 Å (Nb–N, the film's atom first); contacts within 1.17 times their covalent radii and 0.7 Å of both atoms' shortest: Nb–N 3.1 per nm² at 1.91 Å, Nb–F 3.1 per nm² at 2.35 Å, O–Ba 25.1 per nm² at 2.77–2.90 Å", "structure": {"cell_A": [[3.977, 0.0, 0.0], [0.0, 8.015, 0.0], [0.0, 0.0, 46.08]], "symbols": "Ba N F Ba Ba N F Ba Ba N F Ba Ba N F Ba Ba N F Ba Ba N F Ba Ba N F Ba Ba N F Ba Ba O Nb O O Ba O Nb O O Ba O Nb O O Ba O Nb O O Ba O Nb O O Ba O Nb O O", "substrate_atoms": 32, "positions_from_the_learned_potential_A": [[0.0, 0.51, 6.81], [1.99, 2.2, 7.16], [2.0, 6.34, 7.0], [3.97, 4.15, 7.03], [1.98, 2.36, 9.7], [3.98, 4.27, 9.72], [0.01, 0.23, 9.6], [1.99, 6.12, 9.82], [0.0, 4.28, 12.52], [1.99, 6.17, 12.6], [1.99, 2.16, 12.6], [3.98, 0.04, 12.68], [1.99, 6.25, 15.34], [3.98, 0.12, 15.42], [3.98, 4.13, 15.42], [1.99, 2.01, 15.5], [0.0, 0.21, 18.17], [1.99, 2.1, 18.25], [1.99, 6.1, 18.25], [3.98, 3.98, 18.33], [1.99, 2.18, 20.99], [3.98, 4.07, 21.07], [3.98, 0.06, 21.07], [1.99, 5.96, 21.15], [0.0, 4.13, 23.74], [1.99, 6.07, 24.01], [1.99, 2.04, 24.15], [3.98, 7.85, 23.95], [1.99, 6.01, 26.72], [3.97, 0.03, 26.78], [3.98, 3.97, 26.69], [1.99, 1.97, 26.84], [1.99, 6.0, 39.24], [3.98, 3.99, 39.27], [0.0, 3.99, 37.22], [1.99, 3.99, 37.22], [0.0, 6.0, 37.23], [1.99, 6.0, 35.11], [0.0, 4.0, 35.14], [0.0, 3.99, 33.04], [1.99, 3.99, 33.04], [0.0, 6.0, 33.05], [1.99, 6.06, 30.96], [0.0, 4.0, 30.96], [0.0, 4.0, 28.99], [1.99, 3.99, 28.87], [3.98, 5.98, 28.83], [1.99, 1.99, 39.24], [3.98, 8.0, 39.27], [0.0, 8.0, 37.22], [1.99, 8.0, 37.22], [0.0, 1.99, 37.23], [1.99, 1.99, 35.11], [0.0, 8.0, 35.14], [0.0, 8.0, 33.06], [1.99, 8.0, 33.07], [0.0, 1.98, 33.05], [1.99, 1.93, 30.97], [3.98, 8.0, 31.0], [3.98, 8.0, 28.66], [1.99, 8.01, 28.9], [0.0, 2.01, 28.84]], "relaxed_positions_A": [[0.0, 0.51, 6.81], [1.99, 2.2, 7.16], [2.0, 6.34, 7.0], [3.97, 4.15, 7.03], [1.98, 2.36, 9.7], [3.98, 4.27, 9.72], [0.01, 0.23, 9.6], [1.99, 6.12, 9.82], [0.0, 4.28, 12.52], [1.99, 6.17, 12.6], [1.99, 2.16, 12.6], [3.98, 0.04, 12.68], [1.99, 6.25, 15.34], [3.98, 0.12, 15.42], [3.98, 4.13, 15.42], [1.99, 2.01, 15.5], [0.0, 0.21, 18.17], [1.99, 2.1, 18.25], [1.99, 6.1, 18.25], [3.98, 3.98, 18.33], [1.99, 2.18, 20.99], [3.98, 4.07, 21.07], [3.98, 0.06, 21.07], [1.99, 5.96, 21.15], [0.0, 4.15, 23.79], [1.99, 6.06, 23.92], [1.99, 2.05, 24.11], [3.98, 7.89, 23.96], [1.99, 6.02, 26.78], [3.98, 0.03, 26.74], [3.98, 3.97, 26.66], [1.99, 1.99, 26.87], [1.99, 6.01, 39.21], [3.98, 4.0, 39.25], [0.0, 4.0, 37.19], [1.99, 4.0, 37.2], [0.0, 6.01, 37.2], [1.99, 6.0, 35.09], [0.0, 4.0, 35.11], [-0.0, 4.0, 33.03], [1.99, 4.0, 33.03], [-0.0, 6.01, 33.03], [1.99, 6.07, 30.94], [-0.0, 4.01, 30.95], [-0.0, 4.01, 29.01], [1.99, 4.0, 28.85], [3.98, 5.98, 28.79], [1.99, 2.0, 39.21], [3.98, 8.01, 39.25], [0.0, 8.01, 37.19], [1.99, 8.01, 37.2], [0.0, 2.0, 37.2], [1.99, 2.0, 35.09], [0.0, 8.01, 35.11], [-0.0, 8.01, 33.02], [1.99, 8.01, 33.04], [-0.0, 2.0, 33.03], [1.99, 1.94, 30.95], [3.98, 8.01, 30.97], [3.98, 8.01, 28.65], [1.99, 8.02, 28.88], [-0.0, 2.03, 28.81]], "largest_force_eV_per_A": 0.041}, "notes_on_the_results": {"warnings": ["The Fermi level has reached r²SCAN's own conduction band, whose carriers hold it back, so the barriers are less sure. The edges are read just behind the relaxed atoms."]}, "run_times": ["structure search with the learned potential PET-MAD and D3 (62 atoms): 176 s on 16 vCPUs (AMD EPYC).", "r²SCAN+rVV10 potentials and edges of a bulk crystal in our DFT code (4 atoms): 5 s on 16 vCPUs (AMD EPYC).", "HSE06 band edges of a bulk crystal in our DFT code (4 atoms): 5 s on 16 vCPUs (AMD EPYC).", "r²SCAN+rVV10 relaxation of a slab in our DFT code, 2 runs (30 to 62 atoms): 76 to 684 s each on 16 vCPUs (Intel Xeon).", "r²SCAN+rVV10 single point of a slab in our DFT code, 2 runs (30 to 62 atoms): 81 to 238 s each on 16 vCPUs (AMD EPYC, Intel Xeon).", "r²SCAN+rVV10 relaxation of a slab in our DFT code (32 atoms): 34 s on 16 vCPUs (AMD EPYC).", "r²SCAN+rVV10 single point of a slab in our DFT code (32 atoms): 50 s on 16 vCPUs (Intel Xeon)."]}